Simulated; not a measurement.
{"material": "Fm-3m ZrO₂(111) on Imma MgB₇(001)", "family": "junctions of semiconductors and insulators", "design": {"substrate": "MgB7", "film": "ZrO2 Fm-3m", "fit": 1}, "method": "One abrupt interface between two stoichiometric slabs in vacuum, at 0 K, with the film strained to the substrate. Indices are on the axes of each space group's standard setting. Each crystal was relaxed beforehand in r²SCAN+rVV10 in VASP. The learned potential PET-MAD ranked its faces and endings, and with D3 chose the arrangement, and but for magnetic metals and some other magnets set the film's thinning and inner displacements and each slab's far face, which DFT holds as they are. r²SCAN+rVV10 in our DFT code (PAW, 480 eV, dipole correction) relaxed up to 6 Å on each side of the interface, and the same atoms of each slab alone, for up to three pairs of endings. The values are those of the pair with the highest work of separation less the cost of its two cuts, which is the potential's less what the bare slabs gain in DFT. Band edges are those of the unstrained bulk crystals in HSE06, plus any spin–orbit shift from r²SCAN in VASP, lined up by the atoms' potentials in each slab's middle, and followed to the interface along any field there.", "check_against_measurements": {"summary": "The valence offsets were compared with published measurements on 103 pairs, whatever face was measured, and the conduction offsets on 40, many of them derived from measured gaps. They were 0.91 and 0.93 eV off (root mean square). Half of the valence offsets were within 0.38 eV, but 19 missed by over 1 eV, and the worst by 3.9 eV. Sorted afterwards, those with a face that is said to be made neutral by a partly filled plane, or with a warning of a field, did no better than predicting no change, and those with a gap of over 6 eV were about 1.2 eV off. The work and the dipole are unchecked. About a fifth of the library was added after this comparison: most of its magnets, ordered alloys and semimetals, every crystal of over 24 atoms, and those with Pr, Nd or a noble gas.", "properties": {"valence offset": {"bar": "missed, with a mean error in a change of 0.92 eV, against a bar of 0.35 and 1.76 for predicting no change", "least_change_taken_as_resolved": "0.95 eV"}, "conduction offset": {"bar": "missed, with a mean error in a change of 0.70 eV, against a bar of 0.35 and 1.42 for predicting no change", "least_change_taken_as_resolved": "0.95 eV"}}}, "known_limit": "Our DFT code often warns that a k-mesh, which is shifted off Γ, lacks the crystal's symmetry. For 107 bulk crystals with that warning, the HSE06 gaps were within 0.1 eV of VASP's. Its effect on the slabs is untested.", "warnings": ["Only those faces of MgB₇ that have small cells were tried, so it may have one of lower energy.", "Nothing tests how far the two crystals would react in time, or whether this interface could be grown. Other faces, endings or oxygen contents can give very different values."], "caution": "Some of these results are doubtful; see the notes after them.", "substrate": {"formula": "MgB7", "space_group": "Imma", "lattice_lengths_A": [5.954, 10.416, 8.092], "face": "(001)", "cells_in_the_ending": 1, "outer_planes_before_relaxing": "Mg, B₆ at 0.7 Å, MgB₂ at 1.0 Å, B₆ at 1.7 Å (the cut goes through a plane of Mg₂, and leaves it partly filled, with Mg)", "on_the_relaxed_bare_face": "each element's outermost atom lies at a depth of 0.0 Å for Mg and 0.8 Å for B", "hse06_gap_eV": 2.15, "r2scan_rvv10_gap_without_spin_orbit_coupling_eV": 1.67, "spin_orbit_coupling_included": false, "bare_ionisation_energy_eV": 5.49, "bare_electron_affinity_eV": 3.33}, "film": {"formula": "ZrO2", "space_group": "Fm-3m", "lattice_lengths_A": [5.081, 5.081, 5.081], "face": "(111)", "cells_in_the_ending": 1, "outer_planes_before_relaxing": "O, Zr at 0.7 Å, O at 1.5 Å, O at 2.9 Å", "on_the_relaxed_bare_face": "each element's outermost atom lies at a depth of 0.0 Å for O and 0.9 Å for Zr", "note": "The lattice lengths are the unstrained crystal's, and the bare levels the strained film's.", "hse06_gap_eV": 5.0, "r2scan_rvv10_gap_without_spin_orbit_coupling_eV": 3.89, "spin_orbit_coupling_included": true, "bare_ionisation_energy_eV": 8.09, "bare_electron_affinity_eV": 3.09}, "fit": "6 cells of ZrO₂(111) on 1 of MgB₇(001), with [1-21] along [100], in 62.0 Å² and 254 atoms; the film is strained by −3.4% and −4.3% in the plane and +4.7% along its normal", "values": {"valence_offset_eV": -2.38, "conduction_offset_eV": 0.46, "work_of_separation_J_per_m2": 1.64, "shortest_distance_across_A": 1.44, "interface_dipole_eV": 0.22, "alignment": "straddling (type I), with the lower conduction edge in MgB₇ and the higher valence edge in MgB₇"}, "standard_errors": {}, "definitions": {"valence_offset_eV": "The film's valence edge less the substrate's.", "conduction_offset_eV": "The film's conduction edge less the substrate's.", "work_of_separation_J_per_m2": "The energy to part the interface into two relaxed slabs, with the film still strained.", "shortest_distance_across_A": "The shortest distance between an atom of the substrate and one of the film.", "interface_dipole_eV": "How far joining raises the film's levels against the substrate's, from where a common vacuum level puts them."}, "search": ["the learned potential PET-MAD, with D3's dispersion, relaxed 32 placings, and has a work of separation of 1.95 J/m² for this one", "MgB₇ ends, before relaxing and in one cell of its face, in Mg, B₆ at 0.7 Å, MgB₂ at 1.0 Å, B₆ at 1.7 Å (the cut goes through a plane of Mg₂, and leaves it partly filled, with Mg)", "ZrO₂ ends, before relaxing and in one cell of its face, in O, Zr at 0.7 Å, O at 1.5 Å, O at 2.9 Å"], "other_endings": [], "bonding": "shortest distance across 1.44 Å (O–B, the film's atom first); contacts within 1.17 times their covalent radii and 0.7 Å of both atoms' shortest: O–B 3.2 per nm² at 1.44–1.48 Å, O–Mg 3.2 per nm² at 1.87–1.98 Å, Zr–B 6.4 per nm² at 2.43–2.96 Å", "structure": {"cell_A": [[5.954, 0.0, 0.0], [0.0, 10.416, 0.0], [0.0, 0.0, 51.2]], "symbols": "Mg B B B B B B Mg B B B B B B B B B B B B B B B B Mg B B B B B B Mg Mg B B B B B B Mg B B B B B B B B B B B B B B B B Mg B B B B B B Mg Mg B B B B B B Mg B B B B B B B B B B B B B B B B Mg B B B B B B Mg Mg B B B B B B Mg B B B B B B B B B B B B B B B B Mg B B B B B B Mg O Zr O O Zr O O Zr O O Zr O O Zr O O Zr O O Zr O O Zr O O Zr O O Zr O O Zr O O Zr O O Zr O O Zr O O Zr O O Zr O O Zr O O Zr O O Zr O O Zr O O Zr O O Zr O O Zr O O Zr O O Zr O O Zr O O Zr O O Zr O O Zr O O Zr O O Zr O O Zr O O Zr O O Zr O O Zr O O Zr O O Zr O O Zr O O Zr O O Zr O O Zr O O Zr O", "substrate_atoms": 128, "positions_from_the_learned_potential_A": [[4.22, 2.6, 6.86], [2.98, 0.79, 7.46], [2.97, 4.41, 7.46], [2.13, 9.78, 7.63], [3.81, 5.86, 7.63], [3.81, 9.76, 7.63], [2.13, 5.84, 7.63], [0.07, 7.79, 7.72], [0.02, 3.44, 8.09], [0.02, 1.77, 8.09], [4.51, 0.82, 8.39], [1.46, 4.35, 8.38], [1.46, 0.85, 8.37], [4.5, 4.39, 8.4], [2.97, 8.66, 8.7], [2.97, 6.96, 8.7], [2.97, 1.75, 8.99], [2.97, 3.46, 8.99], [1.46, 9.61, 9.21], [4.49, 6.02, 9.21], [4.49, 9.6, 9.21], [1.46, 6.01, 9.21], [5.95, 6.73, 9.78], [5.95, 8.89, 9.78], [0.05, 2.6, 10.24], [3.9, 0.68, 10.12], [2.05, 4.53, 10.12], [2.05, 0.68, 10.12], [3.9, 4.53, 10.12], [2.98, 9.58, 10.26], [2.98, 6.04, 10.26], [1.5, 7.81, 10.86], [4.46, 7.81, 10.87], [0.0, 6.07, 11.45], [5.95, 9.55, 11.45], [5.01, 4.54, 11.55], [0.94, 0.66, 11.55], [0.94, 4.55, 11.55], [5.01, 0.66, 11.55], [2.98, 2.6, 11.78], [2.98, 8.94, 11.94], [2.98, 6.68, 11.94], [1.47, 6.02, 12.51], [4.48, 9.6, 12.51], [4.48, 6.02, 12.51], [1.47, 9.6, 12.51], [0.0, 3.48, 12.68], [5.95, 1.73, 12.68], [0.0, 6.94, 13.07], [0.0, 8.68, 13.07], [4.48, 4.39, 13.24], [1.47, 0.81, 13.24], [1.47, 4.39, 13.24], [4.48, 0.81, 13.24], [2.98, 1.48, 13.81], [2.98, 3.73, 13.81], [2.98, 7.81, 13.97], [0.93, 5.87, 14.2], [5.03, 9.75, 14.2], [5.03, 5.87, 14.2], [0.93, 9.75, 14.2], [0.0, 4.35, 14.3], [5.95, 0.86, 14.3], [4.47, 2.6, 14.9], [1.49, 2.6, 14.9], [2.98, 0.86, 15.49], [2.98, 4.35, 15.49], [2.05, 9.75, 15.6], [3.9, 5.87, 15.6], [3.9, 9.75, 15.6], [2.05, 5.87, 15.6], [5.95, 7.81, 15.82], [0.0, 3.73, 15.99], [0.0, 1.48, 15.99], [4.45, 0.81, 16.56], [1.51, 4.39, 16.56], [1.51, 0.81, 16.56], [4.45, 4.39, 16.56], [2.98, 8.68, 16.72], [2.98, 6.94, 16.72], [2.98, 1.73, 17.12], [2.98, 3.48, 17.12], [1.51, 9.6, 17.28], [4.45, 6.02, 17.28], [4.45, 9.6, 17.28], [1.51, 6.02, 17.28], [0.0, 6.68, 17.85], [5.95, 8.94, 17.85], [0.11, 2.61, 18.04], [3.92, 0.66, 18.24], [2.04, 4.54, 18.24], [2.04, 0.66, 18.24], [3.92, 4.55, 18.24], [2.98, 9.55, 18.35], [2.98, 6.07, 18.35], [1.49, 7.81, 18.93], [4.47, 7.81, 18.94], [0.01, 6.05, 19.52], [0.0, 9.58, 19.52], [5.02, 4.53, 19.67], [0.93, 0.67, 19.67], [0.93, 4.54, 19.67], [5.02, 0.67, 19.67], [3.13, 2.6, 19.55], [2.98, 8.88, 20.05], [2.98, 6.74, 20.05], [1.5, 6.01, 20.57], [4.46, 9.6, 20.61], [4.46, 6.03, 20.6], [1.5, 9.61, 20.57], [5.94, 3.48, 20.82], [5.94, 1.73, 20.81], [0.01, 6.95, 21.11], [0.01, 8.68, 21.11], [4.45, 4.39, 21.4], [1.52, 0.82, 21.34], [1.52, 4.39, 21.34], [4.44, 0.81, 21.4], [3.01, 1.76, 21.66], [3.01, 3.45, 21.66], [2.9, 7.81, 22.2], [0.93, 5.85, 22.24], [5.15, 9.78, 22.15], [5.14, 5.84, 22.15], [0.93, 9.78, 22.24], [5.91, 4.41, 22.4], [5.91, 0.8, 22.41], [1.18, 2.61, 22.68], [1.82, 0.86, 44.34], [5.8, 0.85, 43.47], [0.83, 2.59, 42.68], [5.81, 0.86, 41.24], [0.84, 2.59, 40.45], [1.83, 0.86, 39.66], [0.85, 2.59, 38.18], [1.84, 0.86, 37.39], [5.81, 0.86, 36.59], [1.85, 0.86, 35.11], [5.81, 0.86, 34.31], [0.85, 2.59, 33.52], [5.81, 0.86, 32.04], [0.85, 2.59, 31.24], [1.84, 0.86, 30.45], [0.89, 2.59, 28.82], [1.83, 0.82, 28.08], [5.69, 0.77, 27.39], [1.73, 0.53, 25.9], [5.83, 0.91, 25.05], [1.1, 2.6, 24.55], [1.82, 4.33, 44.34], [5.8, 4.33, 43.47], [0.83, 6.06, 42.68], [5.81, 4.33, 41.24], [0.84, 6.06, 40.45], [1.83, 4.33, 39.66], [0.85, 6.06, 38.18], [1.84, 4.33, 37.39], [5.81, 4.33, 36.59], [1.85, 4.33, 35.11], [5.81, 4.33, 34.31], [0.85, 6.07, 33.52], [5.81, 4.33, 32.04], [0.85, 6.07, 31.24], [1.84, 4.33, 30.45], [1.03, 6.07, 28.84], [1.83, 4.35, 28.1], [5.69, 4.42, 27.38], [1.75, 4.65, 25.91], [5.84, 4.27, 25.08], [1.64, 6.43, 23.36], [4.8, 2.59, 44.34], [2.82, 2.59, 43.47], [3.81, 4.33, 42.68], [2.83, 2.59, 41.24], [3.82, 4.33, 40.45], [4.81, 2.59, 39.66], [3.83, 4.33, 38.18], [4.82, 2.59, 37.39], [2.83, 2.59, 36.59], [4.82, 2.59, 35.11], [2.84, 2.59, 34.31], [3.82, 4.33, 33.52], [2.84, 2.59, 32.04], [3.83, 4.33, 31.24], [4.82, 2.59, 30.45], [3.75, 4.32, 28.94], [4.83, 2.59, 28.22], [2.85, 2.59, 27.25], [5.01, 2.58, 25.92], [2.97, 2.6, 25.24], [3.79, 4.28, 24.47], [1.82, 7.8, 44.34], [5.8, 7.8, 43.47], [0.83, 9.54, 42.68], [5.81, 7.8, 41.24], [0.84, 9.54, 40.45], [1.83, 7.8, 39.66], [0.85, 9.54, 38.18], [1.84, 7.8, 37.39], [5.81, 7.8, 36.59], [1.85, 7.8, 35.11], [5.81, 7.8, 34.31], [0.85, 9.54, 33.52], [5.81, 7.8, 32.04], [0.85, 9.54, 31.24], [1.84, 7.8, 30.45], [1.03, 9.53, 28.84], [1.87, 7.8, 27.91], [5.77, 7.8, 27.51], [1.76, 7.81, 25.66], [0.0, 7.81, 24.14], [1.64, 9.19, 23.37], [4.8, 6.06, 44.34], [2.82, 6.06, 43.47], [3.81, 7.8, 42.68], [2.83, 6.06, 41.24], [3.82, 7.8, 40.45], [4.81, 6.06, 39.66], [3.83, 7.8, 38.18], [4.82, 6.07, 37.39], [2.83, 6.07, 36.59], [4.82, 6.06, 35.11], [2.84, 6.07, 34.31], [3.82, 7.8, 33.52], [2.84, 6.06, 32.04], [3.83, 7.8, 31.24], [4.82, 6.07, 30.45], [3.75, 7.8, 29.02], [4.89, 6.12, 28.34], [3.17, 6.2, 27.15], [5.25, 6.23, 25.28], [3.09, 6.12, 25.06], [3.8, 7.81, 23.97], [4.8, 9.54, 44.34], [2.82, 9.53, 43.47], [3.81, 0.86, 42.68], [2.83, 9.54, 41.24], [3.82, 0.86, 40.45], [4.81, 9.54, 39.66], [3.83, 0.86, 38.18], [4.82, 9.54, 37.39], [2.83, 9.54, 36.59], [4.82, 9.54, 35.11], [2.84, 9.54, 34.31], [3.82, 0.86, 33.52], [2.84, 9.54, 32.04], [3.83, 0.86, 31.24], [4.82, 9.54, 30.45], [3.75, 0.87, 28.94], [4.89, 9.48, 28.34], [3.16, 9.42, 27.17], [5.25, 9.37, 25.29], [3.09, 9.49, 25.07], [3.78, 0.91, 24.47]], "relaxed_positions_A": [[4.22, 2.6, 6.86], [2.98, 0.79, 7.46], [2.97, 4.41, 7.46], [2.13, 9.78, 7.63], [3.81, 5.86, 7.63], [3.81, 9.76, 7.63], [2.13, 5.84, 7.63], [0.07, 7.79, 7.72], [0.02, 3.44, 8.09], [0.02, 1.77, 8.09], [4.51, 0.82, 8.39], [1.46, 4.35, 8.38], [1.46, 0.85, 8.37], [4.5, 4.39, 8.4], [2.97, 8.66, 8.7], [2.97, 6.96, 8.7], [2.97, 1.75, 8.99], [2.97, 3.46, 8.99], [1.46, 9.61, 9.21], [4.49, 6.02, 9.21], [4.49, 9.6, 9.21], [1.46, 6.01, 9.21], [5.95, 6.73, 9.78], [5.95, 8.89, 9.78], [0.05, 2.6, 10.24], [3.9, 0.68, 10.12], [2.05, 4.53, 10.12], [2.05, 0.68, 10.12], [3.9, 4.53, 10.12], [2.98, 9.58, 10.26], [2.98, 6.04, 10.26], [1.5, 7.81, 10.86], [4.46, 7.81, 10.87], [0.0, 6.07, 11.45], [5.95, 9.55, 11.45], [5.01, 4.54, 11.55], [0.94, 0.66, 11.55], [0.94, 4.55, 11.55], [5.01, 0.66, 11.55], [2.98, 2.6, 11.78], [2.98, 8.94, 11.94], [2.98, 6.68, 11.94], [1.47, 6.02, 12.51], [4.48, 9.6, 12.51], [4.48, 6.02, 12.51], [1.47, 9.6, 12.51], [0.0, 3.48, 12.68], [5.95, 1.73, 12.68], [0.0, 6.94, 13.07], [0.0, 8.68, 13.07], [4.48, 4.39, 13.24], [1.47, 0.81, 13.24], [1.47, 4.39, 13.24], [4.48, 0.81, 13.24], [2.98, 1.48, 13.81], [2.98, 3.73, 13.81], [2.98, 7.81, 13.97], [0.93, 5.87, 14.2], [5.03, 9.75, 14.2], [5.03, 5.87, 14.2], [0.93, 9.75, 14.2], [0.0, 4.35, 14.3], [5.95, 0.86, 14.3], [4.47, 2.6, 14.9], [1.49, 2.6, 14.9], [2.98, 0.86, 15.49], [2.98, 4.35, 15.49], [2.05, 9.75, 15.6], [3.9, 5.87, 15.6], [3.9, 9.75, 15.6], [2.05, 5.87, 15.6], [5.95, 7.81, 15.82], [0.0, 3.73, 15.99], [0.0, 1.48, 15.99], [4.45, 0.81, 16.56], [1.51, 4.39, 16.56], [1.51, 0.81, 16.56], [4.45, 4.39, 16.56], [2.98, 8.68, 16.72], [2.98, 6.94, 16.72], [2.98, 1.73, 17.12], [2.98, 3.48, 17.12], [1.51, 9.6, 17.28], [4.45, 6.02, 17.28], [4.45, 9.6, 17.28], [1.51, 6.02, 17.28], [0.0, 6.68, 17.85], [5.95, 8.94, 17.85], [0.23, 2.58, 18.04], [3.91, 0.64, 18.24], [2.04, 4.56, 18.25], [2.05, 0.66, 18.24], [3.91, 4.56, 18.23], [2.98, 9.55, 18.35], [2.97, 6.08, 18.35], [1.48, 7.82, 18.95], [4.49, 7.82, 18.97], [-0.0, 6.05, 19.54], [0.01, 9.56, 19.55], [5.02, 4.53, 19.65], [0.94, 0.66, 19.66], [0.91, 4.55, 19.68], [5.02, 0.65, 19.67], [3.28, 2.58, 19.57], [2.99, 8.92, 20.05], [2.97, 6.73, 20.05], [1.49, 6.02, 20.6], [4.47, 9.61, 20.65], [4.43, 6.01, 20.58], [1.5, 9.62, 20.59], [5.93, 3.46, 20.77], [5.94, 1.72, 20.77], [0.0, 6.95, 21.14], [0.01, 8.71, 21.15], [4.43, 4.33, 21.35], [1.52, 0.83, 21.33], [1.53, 4.38, 21.35], [4.45, 0.84, 21.38], [3.01, 1.75, 21.66], [3.0, 3.44, 21.66], [2.83, 7.96, 22.19], [0.92, 5.83, 22.27], [5.1, 9.76, 22.32], [5.17, 5.74, 22.06], [0.9, 9.82, 22.23], [5.9, 4.37, 22.4], [5.92, 0.85, 22.36], [1.22, 2.6, 22.67], [1.78, 0.84, 44.37], [5.76, 0.84, 43.5], [0.79, 2.58, 42.7], [5.76, 0.84, 41.27], [0.8, 2.57, 40.47], [1.79, 0.84, 39.68], [0.81, 2.58, 38.2], [1.8, 0.84, 37.41], [5.77, 0.84, 36.62], [1.8, 0.84, 35.13], [5.77, 0.84, 34.34], [0.8, 2.58, 33.54], [5.77, 0.84, 32.06], [0.81, 2.58, 31.27], [1.8, 0.84, 30.47], [0.88, 2.61, 28.84], [1.79, 0.79, 28.02], [5.69, 0.78, 27.53], [1.65, 0.52, 25.87], [5.79, 0.84, 24.78], [1.06, 2.62, 24.53], [1.78, 4.31, 44.37], [5.76, 4.31, 43.5], [0.79, 6.05, 42.7], [5.76, 4.31, 41.27], [0.8, 6.05, 40.47], [1.79, 4.31, 39.68], [0.81, 6.05, 38.2], [1.8, 4.31, 37.41], [5.77, 4.31, 36.62], [1.8, 4.31, 35.13], [5.77, 4.31, 34.34], [0.8, 6.05, 33.54], [5.77, 4.31, 32.06], [0.81, 6.05, 31.27], [1.8, 4.31, 30.47], [0.99, 6.04, 28.88], [1.81, 4.33, 28.08], [5.62, 4.39, 27.38], [1.7, 4.63, 25.94], [5.79, 4.25, 25.09], [1.55, 6.45, 23.4], [4.76, 2.58, 44.37], [2.78, 2.57, 43.5], [3.76, 4.31, 42.7], [2.79, 2.58, 41.27], [3.77, 4.31, 40.47], [4.77, 2.58, 39.68], [3.79, 4.31, 38.2], [4.78, 2.58, 37.41], [2.79, 2.58, 36.62], [4.78, 2.58, 35.13], [2.79, 2.58, 34.34], [3.78, 4.31, 33.54], [2.79, 2.58, 32.06], [3.78, 4.31, 31.27], [4.77, 2.58, 30.47], [3.71, 4.3, 28.99], [4.8, 2.55, 28.19], [2.83, 2.57, 27.23], [4.99, 2.5, 25.87], [2.94, 2.57, 25.19], [3.75, 4.28, 24.49], [1.78, 7.78, 44.37], [5.76, 7.78, 43.5], [0.79, 9.52, 42.7], [5.76, 7.78, 41.27], [0.8, 9.52, 40.47], [1.79, 7.78, 39.68], [0.81, 9.52, 38.2], [1.8, 7.78, 37.41], [5.77, 7.79, 36.62], [1.8, 7.78, 35.13], [5.77, 7.78, 34.34], [0.8, 9.52, 33.54], [5.77, 7.78, 32.06], [0.81, 9.52, 31.27], [1.8, 7.79, 30.47], [1.0, 9.49, 28.88], [1.83, 7.79, 27.92], [5.73, 7.76, 27.55], [1.73, 7.82, 25.71], [-0.08, 7.92, 24.2], [1.58, 9.28, 23.43], [4.76, 6.05, 44.37], [2.78, 6.05, 43.5], [3.76, 7.78, 42.7], [2.79, 6.05, 41.27], [3.77, 7.78, 40.47], [4.77, 6.05, 39.68], [3.79, 7.78, 38.2], [4.78, 6.05, 37.41], [2.79, 6.05, 36.62], [4.78, 6.05, 35.13], [2.79, 6.05, 34.34], [3.78, 7.79, 33.54], [2.79, 6.05, 32.06], [3.78, 7.78, 31.27], [4.77, 6.05, 30.47], [3.71, 7.78, 29.06], [4.84, 6.09, 28.35], [3.13, 6.18, 27.18], [5.19, 6.24, 25.26], [3.03, 6.11, 25.09], [3.74, 7.72, 23.93], [4.76, 9.52, 44.37], [2.78, 9.52, 43.5], [3.76, 0.84, 42.7], [2.79, 9.52, 41.27], [3.77, 0.84, 40.47], [4.77, 9.52, 39.68], [3.79, 0.84, 38.2], [4.78, 9.52, 37.41], [2.79, 9.52, 36.62], [4.78, 9.52, 35.13], [2.79, 9.52, 34.34], [3.78, 0.84, 33.54], [2.79, 9.52, 32.06], [3.78, 0.84, 31.27], [4.77, 9.52, 30.47], [3.69, 0.85, 28.99], [4.85, 9.48, 28.32], [3.08, 9.45, 27.2], [5.16, 9.33, 25.5], [3.05, 9.47, 25.07], [3.72, 0.88, 24.45]], "largest_force_eV_per_A": 0.066}, "notes_on_the_results": {"warnings": ["Alone, the slab of MgB₇ has states deep in its gap, as a face that isn't fully reconstructed does. Its bare levels, the dipole and the work may therefore be far from a real surface's, and so may the line-up where the crystals hardly bond.", "In the slab of ZrO₂, the elements' potentials have shifted from the bulk's by amounts that differ by 0.34 eV, and their mean places its edges.", "The joined cell has rearranged, moving an atom of O in ZrO₂ by 1.3 Å, and another search could end elsewhere."]}, "run_times": ["structure search with the learned potential PET-MAD and D3 (254 atoms): 1,139 s on 16 vCPUs (AMD EPYC).", "r²SCAN+rVV10 potentials and edges of a bulk crystal in our DFT code, 2 runs (3 to 32 atoms): 3 to 11 s each on 16 vCPUs (AMD EPYC, Intel Xeon).", "HSE06 band edges of a bulk crystal in our DFT code, 2 runs (3 to 32 atoms): 7 to 22 s each on 16 vCPUs (Intel Xeon).", "r²SCAN+rVV10 relaxation of a slab in our DFT code, 4 runs (126 to 254 atoms): 132 to 1,775 s each on 16 vCPUs (AMD EPYC, Intel Xeon).", "r²SCAN+rVV10 single point of a slab in our DFT code, 3 runs (126 to 254 atoms): 25 to 247 s each on 16 vCPUs (AMD EPYC, Intel Xeon)."]}